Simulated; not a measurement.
{"formula": "BaPd8P4", "space_group": "I4/m", "property": "orbital make-up of the electronic states", "method": {"name": "r²SCAN, with Löwdin's projections of the states", "program": "our DFT code", "known_error": "In our tests on 61 crystals, our DFT code and VASP agreed within 0.05 eV on a centre and 1 point on a share nine times in ten, but another choice of orbitals often changes a share by 10 to 60% of itself, and typically moves a centre by 0.1 eV, or by 0.3 for an early metal's d and 0.7 for a metal's p."}, "notes": ["Our DFT code projects the states on free atoms' orbitals, made orthogonal by Löwdin's method, and our own script averages over energy, so counts and shares are approximate.", "A shell's centre is the mean energy of the middle 80% of its filled states, over all its element's atoms, and its marks are the means around their 10% and 90% points. Its count includes its share of the bonds, so a formally empty shell has one too.", "Energies are from the Fermi level, and states are counted down to −12 eV, or −17 for Ba 5p and P 3p. A shell may have gaps between its marks, so its centre is a mean and needn't be a level. Weight in a distant band can pull a mark far out, and the centre too.", "Densities of states are of both spins, and are converged to about 5%, except beside narrow peaks and in dips. Those at the Fermi level are averaged over about 0.1 eV, so beside a steep edge they take in its tail.", "The rest of the states lies in shells that aren't named, such as most elements' outer s, or in no orbital, as between the atoms. Most metals' empty p shells aren't projected on, so their neighbours' counts and shares take in part of that weight.", "The empty d shell of Ba is projected on for the shares, and not for the counts.", "The d shell of Ba is wide enough to take in part of the neighbours' states, so its weight at the Fermi level can be too high.", "These states are calculated without spin–orbit coupling, which would split Ba 5p."], "structure": {"cell": {"a": 10.512, "c": 4.078}, "sites": [["Ba", "2a", 0, 0, 0], ["Pd", "8h", 0.0184, 0.3588, 0], ["Pd", "8h", 0.2511, 0.6587, 0], ["P", "8h", 0.2304, 0.4354, 0]], "relaxed_in": "r²SCAN", "starting_structure": "a guess, made by putting other elements into another crystal's structure, and relaxing or resizing it with learned potentials"}, "values": {"filled_shells": {"Ba 5p": {"electrons_per_atom": 6.0, "centre_eV": -13.95, "lower_mark_eV": -14.2, "upper_mark_eV": -13.3}, "Pd 4d": {"electrons_per_atom": 9.2, "centre_eV": -3.66, "lower_mark_eV": -6.0, "upper_mark_eV": -1.8}, "P 3p": {"electrons_per_atom": 3.6, "centre_eV": -4.67, "lower_mark_eV": -6.8, "upper_mark_eV": -0.9}}, "states_at_the_fermi_level_per_eV_per_atom": 0.39, "mean_states_per_eV_per_atom_in_ranges_from_the_fermi_level": {"−1.5 to 0 eV": 0.46, "−0.3 to 0 eV": 0.37, "0 to 0.3 eV": 0.41, "0 to 1.5 eV": 0.45}, "shares_at_the_fermi_level_percent": {"Pd 4d": 46, "P 3p": 35, "Ba 5d": 6, "the rest": 13}, "states_at_the_fermi_level_per_eV_per_atom_of_its_element": {"Ba 5d": 0.31, "Pd 4d": 0.29, "P 3p": 0.45}}, "ground_state": {"method": "r²SCAN", "program": "our DFT code", "energy_above_hull_meV_per_atom": 0, "magnetic_order": "none"}, "notes_on_the_results": {"notes": ["Within 1.5 eV of the Fermi level the density of states, per eV and atom and averaged over about 0.1 eV, is highest (0.63) at −1.40 eV. Within 1.5 eV of the Fermi level it is lowest (0.27) at the upper end of that range."]}, "run_times": {"this_property": ["Our DFT code, r²SCAN single point with density of states, 2 runs (13 atoms, 9×9×9 k-mesh, 17×17×17 k-mesh for the density of states): 77 to 79 s each on 16 vCPUs (AMD EPYC).", "Of these, the runs added for the analysis of the shells (methods run: r²SCAN) used 21 vCPU-minutes.", "Of these, the runs added for the analysis of the Fermi level (methods run: r²SCAN) used 21 vCPU-minutes.", "A calculation may also rest on runs that weren't added for it."]}}